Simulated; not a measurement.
{"series": "The wires of TiN (rock salt) along [110]", "what_changes": "the diameter, and with it the cross-section's shape and any surplus element", "about": "These values are gathered from the members' own records, and the series may have further members that aren't given here. A pair of members is compared in the methods that have both. The methods disagree on it if two put it in opposite orders, each by more than any stated margin, and it's otherwise too close to tell if one is within that margin. Signs are counted likewise. A percentage is null where the mean size is within the margin. Agreement between methods doesn't show that they're right.", "quantities": [{"quantity": "the ballistic conductance per area along [110], in 1/(fΩ m²)", "methods_and_checks": ["Plane-wave DFT in VASP, for perfect, free-standing cuts through the crystal, relaxed in r²SCAN in their shortest repeat, and scaled to each other method's lattice. Sizes are nominal. The ballistic conductance counts the open channels at 300 K, and isn't a resistivity. It hasn't been checked against measurements."], "members": [{"member": "0.49 nm, of Ti3N3", "note": "It has moments in r²SCAN, unlike the bulk in these runs. r²SCAN tends to overestimate a metal's moments, so they may be too large or spurious. In PBEsol and RPBE the conductance changes by over half within 0.1 eV of the chemical potential, so a small error in the levels would move it much.", "r²SCAN": 0.471, "PBEsol": 0.505, "RPBE": 0.478}, {"member": "0.57 nm, of Ti4N4", "note": "It has moments in r²SCAN, unlike the bulk in these runs. r²SCAN tends to overestimate a metal's moments, so they may be too large or spurious. In PBEsol and RPBE it has a gap, so only thermal carriers conduct, and their number is very unsure, as these functionals usually underestimate gaps. The work function is then counted from within that gap.", "r²SCAN": 0.585, "PBEsol": 0.112, "RPBE": 0.283}, {"member": "0.75 nm, of Ti7N7", "note": "It has moments in r²SCAN, unlike the bulk in these runs. r²SCAN tends to overestimate a metal's moments, so they may be too large or spurious.", "r²SCAN": 0.303, "PBEsol": 0.483, "RPBE": 0.415}, {"member": "0.98 nm, of Ti12N12", "note": "A start with moments didn't settle or gave no result, so a lower magnetic state may be missed. It has moments in r²SCAN, unlike the bulk in these runs. r²SCAN tends to overestimate a metal's moments, so they may be too large or spurious. In r²SCAN, PBEsol and RPBE the conductance changes by over half within 0.1 eV of the chemical potential, so a small error in the levels would move it much. In r²SCAN a start from larger moments didn't settle or gave no result.", "r²SCAN": 0.404, "PBEsol": 0.385, "RPBE": 0.361}, {"member": "1.21 nm, of Ti18N18", "note": "It has moments in r²SCAN, unlike the bulk in these runs. r²SCAN tends to overestimate a metal's moments, so they may be too large or spurious. In RPBE the conductance changes by over half within 0.1 eV of the chemical potential, so a small error in the levels would move it much.", "r²SCAN": 0.21, "PBEsol": 0.376, "RPBE": 0.224}, {"member": "1.58 nm, of Ti31N31", "note": "It has moments in r²SCAN, unlike the bulk in these runs. r²SCAN tends to overestimate a metal's moments, so they may be too large or spurious.", "r²SCAN": 0.405, "PBEsol": 0.388, "RPBE": 0.385}, {"member": "1.84 nm, of Ti42N42", "note": "It has moments in r²SCAN, unlike the bulk in these runs. r²SCAN tends to overestimate a metal's moments, so they may be too large or spurious.", "r²SCAN": 0.37, "PBEsol": 0.419, "RPBE": 0.355}], "agreement": {"margin": 0.04, "all methods": {"on_each_member's_sign": {"agree": 7, "disagree": 0}, "on_each_pair's_order": {"agree": 6, "disagree": 9, "too_close_to_tell": 6}}, "PBEsol against r²SCAN": {"on_each_member's_sign": {"agree": 7, "disagree": 0}, "on_each_pair's_order": {"agree": 6, "disagree": 9, "too_close_to_tell": 6}, "mean_difference": -0.0114, "mean_absolute_difference_as_percent_of_the_mean_size": 34.1, "mean_absolute_difference_in_changes_between_members_as_percent_of_their_mean_size": 160.1}, "RPBE against r²SCAN": {"on_each_member's_sign": {"agree": 7, "disagree": 0}, "on_each_pair's_order": {"agree": 10, "disagree": 7, "too_close_to_tell": 4}, "mean_difference": -0.0353, "mean_absolute_difference_as_percent_of_the_mean_size": 18.7, "mean_absolute_difference_in_changes_between_members_as_percent_of_their_mean_size": 92.4}}}, {"quantity": "the excess energy over the bulk and any surplus element, for the nominal surface, in J/m²", "methods_and_checks": ["Plane-wave DFT in VASP, for perfect, free-standing cuts through the crystal, relaxed in r²SCAN in their shortest repeat, and scaled to each other method's lattice. Sizes are nominal. The ballistic conductance counts the open channels at 300 K, and isn't a resistivity. It hasn't been checked against measurements."], "members": [{"member": "0.49 nm, of Ti3N3", "note": "It has moments in r²SCAN, unlike the bulk in these runs. r²SCAN tends to overestimate a metal's moments, so they may be too large or spurious. In PBEsol and RPBE the conductance changes by over half within 0.1 eV of the chemical potential, so a small error in the levels would move it much.", "r²SCAN": 2.88, "PBEsol": 3.05, "RPBE": 2.35}, {"member": "0.57 nm, of Ti4N4", "note": "It has moments in r²SCAN, unlike the bulk in these runs. r²SCAN tends to overestimate a metal's moments, so they may be too large or spurious. In PBEsol and RPBE it has a gap, so only thermal carriers conduct, and their number is very unsure, as these functionals usually underestimate gaps. The work function is then counted from within that gap.", "r²SCAN": 2.74, "PBEsol": 2.89, "RPBE": 2.2}, {"member": "0.75 nm, of Ti7N7", "note": "It has moments in r²SCAN, unlike the bulk in these runs. r²SCAN tends to overestimate a metal's moments, so they may be too large or spurious.", "r²SCAN": 2.83, "PBEsol": 2.97, "RPBE": 2.28}, {"member": "0.98 nm, of Ti12N12", "note": "A start with moments didn't settle or gave no result, so a lower magnetic state may be missed. It has moments in r²SCAN, unlike the bulk in these runs. r²SCAN tends to overestimate a metal's moments, so they may be too large or spurious. In r²SCAN, PBEsol and RPBE the conductance changes by over half within 0.1 eV of the chemical potential, so a small error in the levels would move it much. In r²SCAN a start from larger moments didn't settle or gave no result.", "r²SCAN": 2.83, "PBEsol": 3.0, "RPBE": 2.29}, {"member": "1.21 nm, of Ti18N18", "note": "It has moments in r²SCAN, unlike the bulk in these runs. r²SCAN tends to overestimate a metal's moments, so they may be too large or spurious. In RPBE the conductance changes by over half within 0.1 eV of the chemical potential, so a small error in the levels would move it much.", "r²SCAN": 2.7, "PBEsol": 2.87, "RPBE": 2.18}, {"member": "1.58 nm, of Ti31N31", "note": "It has moments in r²SCAN, unlike the bulk in these runs. r²SCAN tends to overestimate a metal's moments, so they may be too large or spurious.", "r²SCAN": 2.72, "PBEsol": 2.88, "RPBE": 2.19}, {"member": "1.84 nm, of Ti42N42", "note": "It has moments in r²SCAN, unlike the bulk in these runs. r²SCAN tends to overestimate a metal's moments, so they may be too large or spurious.", "r²SCAN": 2.72, "PBEsol": 2.88, "RPBE": 2.19}], "agreement": {"margin": 0.03, "all methods": {"on_each_member's_sign": {"agree": 7, "disagree": 0}, "on_each_pair's_order": {"agree": 14, "disagree": 0, "too_close_to_tell": 7}}, "PBEsol against r²SCAN": {"on_each_member's_sign": {"agree": 7, "disagree": 0}, "on_each_pair's_order": {"agree": 14, "disagree": 0, "too_close_to_tell": 7}, "mean_difference": 0.16, "mean_absolute_difference_as_percent_of_the_mean_size": 5.8, "mean_absolute_difference_in_changes_between_members_as_percent_of_their_mean_size": 16.1}, "RPBE against r²SCAN": {"on_each_member's_sign": {"agree": 7, "disagree": 0}, "on_each_pair's_order": {"agree": 14, "disagree": 0, "too_close_to_tell": 7}, "mean_difference": -0.534, "mean_absolute_difference_as_percent_of_the_mean_size": 19.3, "mean_absolute_difference_in_changes_between_members_as_percent_of_their_mean_size": 13.8}}}]}